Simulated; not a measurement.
{"material": "R-3c IrF₃(0001) on F-43m BAs(110)", "family": "junctions of semiconductors and insulators", "design": {"substrate": "BAs", "film": "IrF3", "fit": 1}, "method": "One abrupt interface between two stoichiometric slabs in vacuum, at 0 K, with the film strained to the substrate. Indices are on the axes of each space group's standard setting. Each crystal was relaxed beforehand in r²SCAN+rVV10 in VASP. The learned potential PET-MAD ranked its faces and endings, and with D3 chose the arrangement, and but for magnetic metals and some other magnets set the film's thinning and inner displacements and each slab's far face, which DFT holds as they are. r²SCAN+rVV10 in our DFT code (PAW, 480 eV, dipole correction) relaxed up to 6 Å on each side of the interface, and the same atoms of each slab alone, for up to three pairs of endings. The values are those of the pair with the highest work of separation less the cost of its two cuts, which is the potential's less what the bare slabs gain in DFT. That pair's bare film is then compared, by its shape, with a table, made once beforehand, of the substrates that this library's calculations relaxed for the same cut of its face. Here the most like of them lies clearly above the lowest in a cell that tiles this one, of those with no more paired anions. So the film is also started from that lowest slab, strained to fit, and relaxed and run in the same way as the search's. It ends 0.21 J/m² lower, so the work of separation, the film's bare levels and the dipole are that film's. The field that carries the film's band edges to the interface in the joined cell is still fitted with the search's own film. Band edges are those of the unstrained bulk crystals in HSE06, plus any spin–orbit shift, lined up by the atoms' potentials in each slab's middle, and followed to the interface along any field there. The spin–orbit shifts of BAs and IrF₃ are from r²SCAN in VASP.", "check_against_measurements": {"summary": "The valence offsets were compared with published measurements on 103 pairs, whatever face was measured, and the conduction offsets on 40, many of them derived from measured gaps. They were 0.91 and 0.93 eV off (root mean square). Half of the valence offsets were within 0.38 eV, but 19 missed by over 1 eV, and the worst by 3.9 eV. Sorted afterwards, those with a face that is said to be made neutral by a partly filled plane, or with a warning of a field, did no better than predicting no change, and those with a gap of over 6 eV were about 1.2 eV off. The work and the dipole are unchecked. About a fifth of the library was added after this comparison: most of its magnets, ordered alloys and semimetals, every crystal of over 24 atoms, and those with Pr, Nd or a noble gas.", "properties": {"valence offset": {"bar": "missed, with a mean error in a change of 0.92 eV, against a bar of 0.35 and 1.76 for predicting no change", "least_change_taken_as_resolved": "0.95 eV"}, "conduction offset": {"bar": "missed, with a mean error in a change of 0.70 eV, against a bar of 0.35 and 1.42 for predicting no change", "least_change_taken_as_resolved": "0.95 eV"}}}, "known_limit": "Our DFT code often warns that a k-mesh, which is shifted off Γ, lacks the crystal's symmetry. For 107 bulk crystals with that warning, the HSE06 gaps were within 0.1 eV of VASP's. Its effect on the slabs is untested.", "warnings": ["Nothing tests how far the two crystals would react in time, or whether this interface could be grown. Other faces, endings or oxygen contents can give very different values."], "caution": "Some of these results are doubtful; see the notes after them.", "substrate": {"formula": "BAs", "space_group": "F-43m", "lattice_lengths_A": [4.78, 4.78, 4.78], "face": "(110)", "cells_in_the_ending": 1, "outer_planes_before_relaxing": "BAs, BAs at 1.7 Å", "on_the_relaxed_bare_face": "each element's outermost atom lies at a depth of 0.0 Å for As and 0.5 Å for B", "hse06_gap_eV": 1.75, "r2scan_rvv10_gap_without_spin_orbit_coupling_eV": 1.34, "spin_orbit_coupling_included": true, "bare_ionisation_energy_eV": 5.45, "bare_electron_affinity_eV": 3.69}, "film": {"formula": "IrF3", "space_group": "R-3c", "lattice_lengths_A": [4.888, 4.888, 13.604], "face": "(0001)", "cells_in_the_ending": 2, "outer_planes_before_relaxing": "Ir, F₆ at 1.1 Å, Ir₂ at 2.3 Å", "on_the_relaxed_bare_face": "each element's outermost atom lies at a depth of 0.0 Å for F and 1.2 Å for Ir", "note": "The lattice lengths are the unstrained crystal's, and the bare levels the strained film's.", "hse06_gap_eV": 3.23, "r2scan_rvv10_gap_without_spin_orbit_coupling_eV": 1.74, "spin_orbit_coupling_included": true, "bare_ionisation_energy_eV": 8.07, "bare_electron_affinity_eV": 4.84}, "fit": "4 cells of IrF₃(0001) on 5 of BAs(110), with [1-210] along [001], in 80.8 Å² and 268 atoms; the film is strained by −0.2% and −2.2% in the plane and +1.7% along its normal", "values": {"valence_offset_eV": -0.86, "conduction_offset_eV": 0.62, "work_of_separation_J_per_m2": 1.55, "shortest_distance_across_A": 1.31, "interface_dipole_eV": 1.77, "alignment": "straddling (type I), with the lower conduction edge in BAs and the higher valence edge in BAs"}, "standard_errors": {}, "definitions": {"valence_offset_eV": "The film's valence edge less the substrate's.", "conduction_offset_eV": "The film's conduction edge less the substrate's.", "work_of_separation_J_per_m2": "The energy to part the interface into two relaxed slabs, with the film still strained.", "shortest_distance_across_A": "The shortest distance between an atom of the substrate and one of the film.", "interface_dipole_eV": "How far joining raises the film's levels against the substrate's, from where a common vacuum level puts them."}, "search": ["the learned potential PET-MAD, with D3's dispersion, relaxed 32 placings of 2 pairs of endings, and has a work of separation of 1.69 J/m² for this one, against its own bare slabs", "BAs ends, before relaxing and in one cell of its face, in BAs, BAs at 1.7 Å", "IrF₃(0001) is made neutral by a partly filled outer plane, and ends, before relaxing and in 2 cells of its face, in Ir, F₆ at 1.1 Å, Ir₂ at 2.3 Å"], "other_endings": ["with IrF₃ ending in F, Ir at 1.1 Å, F₅ at 2.3 Å, the search's own cells rank 0.15 J/m² behind in the same DFT, and that pair was taken no further"], "bonding": "shortest distance across 1.31 Å (F–B, the film's atom first); contacts within 1.17 times their covalent radii and 0.7 Å of both atoms' shortest: F–B 1.2 per nm² at 1.31 Å, Ir–B 3.7 per nm² at 1.95–2.10 Å, Ir–As 5.0 per nm² at 2.47–2.61 Å", "structure": {"cell_A": [[0.0, 4.78, 0.0], [-16.901, 0.0, 0.0], [0.0, 0.0, 56.0]], "symbols": "B As B As B As B As B As B As B As B As B As B As B As B As B As B As B As B As B As B As B As B As B As B As B As B As B As B As B As B As B As B As B As B As B As B As B As B As B As B As B As B As B As B As B As B As B As B As B As B As B As B As B As B As B As B As B As B As B As B As B As B As B As B As B As B As B As B As B As B As B As B As Ir F F F F F F Ir Ir F F F F F F Ir Ir F F F F F F Ir Ir F F F F F F Ir Ir F F F F F F Ir Ir F F F F F F Ir Ir F F F F F F Ir Ir F F F F F F Ir Ir F F F F F F Ir Ir F F F F F F Ir Ir F F F F F F Ir Ir F F F F F F Ir Ir F F F F F F Ir Ir F F F F F F Ir Ir F F F F F F Ir Ir F F F F F F Ir", "substrate_atoms": 140, "positions_from_the_learned_potential_A": [[-11.83, 2.12, 7.76], [-13.52, 1.12, 7.23], [-13.52, 4.78, 9.06], [-11.83, 3.61, 9.07], [-11.83, 2.38, 10.78], [-13.52, 1.19, 10.76], [-13.52, 0.0, 12.45], [-11.83, 3.59, 12.45], [-11.83, 2.39, 14.14], [-13.52, 1.2, 14.14], [-13.52, 0.0, 15.83], [-11.83, 3.59, 15.83], [-11.83, 2.39, 17.52], [-13.52, 1.2, 17.52], [-13.52, 4.78, 19.21], [-11.83, 3.59, 19.21], [-11.83, 2.39, 20.9], [-13.52, 1.2, 20.9], [-13.52, 0.0, 22.59], [-11.83, 3.59, 22.59], [-11.83, 2.39, 24.28], [-13.52, 1.2, 24.28], [-13.53, 0.02, 26.0], [-11.86, 3.56, 25.98], [-11.85, 2.36, 27.7], [-13.56, 1.16, 27.76], [-13.51, 4.64, 29.62], [-11.68, 3.55, 29.37], [-8.45, 2.12, 7.76], [-10.14, 1.12, 7.23], [-10.14, 4.78, 9.06], [-8.45, 3.61, 9.07], [-8.45, 2.38, 10.78], [-10.14, 1.19, 10.76], [-10.14, 0.0, 12.45], [-8.45, 3.59, 12.45], [-8.45, 2.39, 14.14], [-10.14, 1.2, 14.14], [-10.14, 0.0, 15.83], [-8.45, 3.59, 15.83], [-8.45, 2.39, 17.52], [-10.14, 1.2, 17.52], [-10.14, 4.78, 19.21], [-8.45, 3.59, 19.21], [-8.45, 2.39, 20.9], [-10.14, 1.2, 20.9], [-10.14, 0.0, 22.59], [-8.45, 3.59, 22.59], [-8.45, 2.39, 24.28], [-10.14, 1.2, 24.28], [-10.17, 4.74, 25.92], [-8.45, 3.6, 25.98], [-8.46, 2.35, 27.62], [-10.15, 1.16, 27.56], [-10.03, 4.73, 29.19], [-8.57, 2.75, 29.63], [-5.07, 2.12, 7.76], [-6.76, 1.12, 7.23], [-6.76, 4.78, 9.06], [-5.07, 3.61, 9.07], [-5.07, 2.38, 10.78], [-6.76, 1.19, 10.76], [-6.76, 0.0, 12.45], [-5.07, 3.59, 12.45], [-5.07, 2.39, 14.14], [-6.76, 1.2, 14.14], [-6.76, 0.0, 15.83], [-5.07, 3.59, 15.83], [-5.07, 2.39, 17.52], [-6.76, 1.2, 17.52], [-6.76, 4.78, 19.21], [-5.07, 3.59, 19.21], [-5.07, 2.39, 20.9], [-6.76, 1.2, 20.9], [-6.76, 0.0, 22.59], [-5.07, 3.59, 22.59], [-5.07, 2.39, 24.28], [-6.76, 1.2, 24.28], [-6.74, 4.76, 25.95], [-5.05, 3.56, 25.99], [-5.06, 2.38, 27.73], [-6.75, 1.18, 27.61], [-6.85, 0.02, 29.27], [-5.16, 3.55, 29.5], [-1.69, 2.12, 7.76], [-3.38, 1.12, 7.23], [-3.38, 4.78, 9.06], [-1.69, 3.61, 9.07], [-1.69, 2.38, 10.78], [-3.38, 1.19, 10.76], [-3.38, 0.0, 12.45], [-1.69, 3.59, 12.45], [-1.69, 2.39, 14.14], [-3.38, 1.2, 14.14], [-3.38, 0.0, 15.83], [-1.69, 3.59, 15.83], [-1.69, 2.39, 17.52], [-3.38, 1.2, 17.52], [-3.38, 4.78, 19.21], [-1.69, 3.59, 19.21], [-1.69, 2.39, 20.9], [-3.38, 1.2, 20.9], [-3.38, 0.0, 22.59], [-1.69, 3.59, 22.59], [-1.69, 2.39, 24.28], [-3.38, 1.2, 24.28], [-3.38, 0.01, 25.99], [-1.7, 3.6, 25.94], [-1.65, 2.43, 27.6], [-3.34, 1.19, 27.74], [-3.39, 4.43, 29.15], [-1.52, 3.53, 29.37], [-15.21, 2.12, 7.76], [-0.0, 1.12, 7.23], [-0.0, 4.78, 9.06], [-15.21, 3.61, 9.07], [-15.21, 2.38, 10.78], [-16.9, 1.19, 10.76], [0.0, 0.0, 12.45], [-15.21, 3.59, 12.45], [-15.21, 2.39, 14.14], [0.0, 1.2, 14.14], [0.0, 0.0, 15.83], [-15.21, 3.59, 15.83], [-15.21, 2.39, 17.52], [0.0, 1.2, 17.52], [0.0, 4.78, 19.21], [-15.21, 3.59, 19.21], [-15.21, 2.39, 20.9], [0.0, 1.2, 20.9], [0.0, 0.0, 22.59], [-15.21, 3.59, 22.59], [-15.21, 2.39, 24.28], [0.0, 1.2, 24.28], [-16.89, 4.77, 25.93], [-15.2, 3.59, 25.97], [-15.23, 2.44, 27.67], [-16.89, 1.23, 27.56], [-0.03, 0.31, 29.35], [-15.44, 3.51, 29.45], [-8.16, 4.05, 48.5], [-11.73, 0.4, 48.11], [-9.26, 0.92, 48.34], [-10.01, 3.23, 48.77], [-7.22, 2.35, 48.67], [-13.13, 2.46, 48.29], [-6.33, 0.07, 48.3], [-10.3, 4.43, 47.17], [-6.03, 1.73, 47.19], [-8.91, 3.48, 45.86], [-11.6, 3.41, 46.04], [-10.39, 1.06, 45.8], [-13.11, 1.08, 45.88], [-7.5, 0.96, 45.98], [-5.99, 3.4, 46.04], [-8.85, 1.8, 44.76], [-13.05, 4.17, 44.8], [-4.64, 2.54, 43.61], [-10.23, 2.64, 43.61], [-11.59, 0.16, 43.62], [-8.87, 0.15, 43.61], [-6.0, 0.24, 43.61], [-7.37, 2.55, 43.62], [-11.64, 1.79, 42.46], [-7.41, 4.18, 42.46], [-10.18, 1.03, 41.31], [-13.05, 0.94, 41.31], [-11.69, 3.42, 41.3], [-5.96, 3.42, 41.31], [-8.83, 3.33, 41.31], [-7.46, 1.03, 41.3], [-10.23, 4.18, 40.15], [-6.01, 1.79, 40.15], [-6.05, 0.15, 39.0], [-11.63, 0.24, 38.99], [-13.0, 2.55, 39.0], [-10.28, 2.54, 39.0], [-7.41, 2.64, 38.99], [-8.77, 0.16, 39.0], [-13.05, 4.18, 37.85], [-8.82, 1.79, 37.85], [-11.59, 3.4, 36.71], [-5.96, 3.33, 36.66], [-4.6, 1.01, 36.63], [-7.37, 1.03, 36.69], [-10.24, 0.93, 36.71], [-8.82, 3.42, 36.68], [-11.65, 1.77, 35.54], [-7.37, 4.18, 35.51], [-7.34, 2.52, 34.41], [-13.02, 2.63, 34.37], [-5.93, 0.16, 34.35], [-11.72, 0.22, 34.28], [-8.82, 0.22, 34.4], [-10.17, 2.54, 34.48], [-5.96, 1.78, 33.12], [-10.22, 4.1, 33.24], [-13.44, 0.72, 30.66], [-7.44, 0.94, 32.16], [-6.07, 3.3, 31.99], [-8.83, 3.25, 32.26], [-11.54, 3.29, 32.11], [-10.11, 0.73, 31.89], [-8.46, 0.27, 30.43], [-16.61, 4.05, 48.5], [-3.28, 0.4, 48.11], [-0.81, 0.92, 48.34], [-1.56, 3.23, 48.77], [-15.67, 2.35, 48.67], [-4.68, 2.46, 48.29], [-14.78, 0.07, 48.3], [-1.85, 4.43, 47.17], [-14.48, 1.73, 47.19], [-0.46, 3.48, 45.86], [-3.14, 3.41, 46.04], [-1.94, 1.06, 45.8], [-4.66, 1.08, 45.88], [-15.95, 0.96, 45.98], [-14.44, 3.4, 46.04], [-0.4, 1.8, 44.76], [-4.6, 4.17, 44.8], [-13.09, 2.54, 43.61], [-1.78, 2.64, 43.61], [-3.14, 0.16, 43.62], [-0.42, 0.15, 43.61], [-14.45, 0.24, 43.61], [-15.82, 2.55, 43.62], [-3.19, 1.79, 42.46], [-15.86, 4.18, 42.46], [-1.73, 1.03, 41.31], [-4.6, 0.94, 41.31], [-3.24, 3.42, 41.3], [-14.41, 3.42, 41.31], [-0.38, 3.33, 41.31], [-15.91, 1.03, 41.3], [-1.78, 4.18, 40.15], [-14.46, 1.79, 40.15], [-14.5, 0.15, 39.0], [-3.18, 0.24, 38.99], [-4.55, 2.55, 39.0], [-1.83, 2.54, 39.0], [-15.86, 2.64, 38.99], [-0.32, 0.16, 39.0], [-4.6, 4.18, 37.85], [-0.37, 1.79, 37.85], [-3.15, 3.42, 36.67], [-14.44, 3.31, 36.69], [-13.12, 1.0, 36.66], [-15.83, 1.02, 36.68], [-1.79, 0.98, 36.67], [-0.38, 3.42, 36.68], [-3.16, 1.83, 35.45], [-15.82, 4.17, 35.51], [-15.77, 2.5, 34.37], [-4.5, 2.64, 34.21], [-14.39, 0.14, 34.35], [-3.2, 0.27, 34.2], [-0.31, 0.29, 34.4], [-1.73, 2.66, 34.32], [-14.39, 1.79, 33.16], [-1.68, 4.27, 33.13], [-4.8, 1.05, 31.81], [-15.72, 0.97, 31.94], [-14.26, 3.27, 31.96], [-0.15, 3.48, 32.19], [-2.92, 3.54, 31.88], [-1.6, 1.03, 31.87], [-0.11, 1.97, 30.68]], "relaxed_positions_A": [[-11.83, 2.12, 7.76], [-13.52, 1.12, 7.23], [-13.52, 4.78, 9.06], [-11.83, 3.61, 9.07], [-11.83, 2.38, 10.78], [-13.52, 1.19, 10.76], [-13.52, 0.0, 12.45], [-11.83, 3.59, 12.45], [-11.83, 2.39, 14.14], [-13.52, 1.2, 14.14], [-13.52, 0.0, 15.83], [-11.83, 3.59, 15.83], [-11.83, 2.39, 17.52], [-13.52, 1.2, 17.52], [-13.52, 4.78, 19.21], [-11.83, 3.59, 19.21], [-11.83, 2.39, 20.9], [-13.52, 1.2, 20.9], [-13.52, 0.0, 22.59], [-11.83, 3.59, 22.59], [-11.83, 2.39, 24.28], [-13.52, 1.2, 24.28], [-13.52, 0.02, 26.01], [-11.86, 3.56, 26.0], [-11.77, 2.36, 27.71], [-13.55, 1.2, 27.75], [-13.92, 4.84, 29.56], [-11.25, 3.26, 29.56], [-8.45, 2.12, 7.76], [-10.14, 1.12, 7.23], [-10.14, 4.78, 9.06], [-8.45, 3.61, 9.07], [-8.45, 2.38, 10.78], [-10.14, 1.19, 10.76], [-10.14, 0.0, 12.45], [-8.45, 3.59, 12.45], [-8.45, 2.39, 14.14], [-10.14, 1.2, 14.14], [-10.14, 0.0, 15.83], [-8.45, 3.59, 15.83], [-8.45, 2.39, 17.52], [-10.14, 1.2, 17.52], [-10.14, 4.78, 19.21], [-8.45, 3.59, 19.21], [-8.45, 2.39, 20.9], [-10.14, 1.2, 20.9], [-10.14, 0.0, 22.59], [-8.45, 3.59, 22.59], [-8.45, 2.39, 24.28], [-10.14, 1.2, 24.28], [-10.15, 4.71, 25.9], [-8.44, 3.58, 25.98], [-8.47, 2.32, 27.61], [-10.13, 1.12, 27.51], [-9.94, 4.76, 29.17], [-8.79, 2.72, 29.63], [-5.07, 2.12, 7.76], [-6.76, 1.12, 7.23], [-6.76, 4.78, 9.06], [-5.07, 3.61, 9.07], [-5.07, 2.38, 10.78], [-6.76, 1.19, 10.76], [-6.76, 0.0, 12.45], [-5.07, 3.59, 12.45], [-5.07, 2.39, 14.14], [-6.76, 1.2, 14.14], [-6.76, 0.0, 15.83], [-5.07, 3.59, 15.83], [-5.07, 2.39, 17.52], [-6.76, 1.2, 17.52], [-6.76, 4.78, 19.21], [-5.07, 3.59, 19.21], [-5.07, 2.39, 20.9], [-6.76, 1.2, 20.9], [-6.76, 0.0, 22.59], [-5.07, 3.59, 22.59], [-5.07, 2.39, 24.28], [-6.76, 1.2, 24.28], [-6.74, 4.76, 25.96], [-5.05, 3.58, 26.0], [-5.07, 2.39, 27.75], [-6.75, 1.2, 27.61], [-6.84, 0.06, 29.32], [-5.18, 3.57, 29.55], [-1.69, 2.12, 7.76], [-3.38, 1.12, 7.23], [-3.38, 4.78, 9.06], [-1.69, 3.61, 9.07], [-1.69, 2.38, 10.78], [-3.38, 1.19, 10.76], [-3.38, 0.0, 12.45], [-1.69, 3.59, 12.45], [-1.69, 2.39, 14.14], [-3.38, 1.2, 14.14], [-3.38, 0.0, 15.83], [-1.69, 3.59, 15.83], [-1.69, 2.39, 17.52], [-3.38, 1.2, 17.52], [-3.38, 4.78, 19.21], [-1.69, 3.59, 19.21], [-1.69, 2.39, 20.9], [-3.38, 1.2, 20.9], [-3.38, 0.0, 22.59], [-1.69, 3.59, 22.59], [-1.69, 2.39, 24.28], [-3.38, 1.2, 24.28], [-3.38, 0.02, 25.99], [-1.71, 3.61, 25.95], [-1.67, 2.45, 27.63], [-3.36, 1.19, 27.75], [-3.39, 4.43, 29.18], [-1.54, 3.56, 29.42], [-15.21, 2.12, 7.76], [-0.0, 1.12, 7.23], [-0.0, 4.78, 9.06], [-15.21, 3.61, 9.07], [-15.21, 2.38, 10.78], [-16.9, 1.19, 10.76], [0.0, 0.0, 12.45], [-15.21, 3.59, 12.45], [-15.21, 2.39, 14.14], [0.0, 1.2, 14.14], [0.0, 0.0, 15.83], [-15.21, 3.59, 15.83], [-15.21, 2.39, 17.52], [0.0, 1.2, 17.52], [0.0, 4.78, 19.21], [-15.21, 3.59, 19.21], [-15.21, 2.39, 20.9], [0.0, 1.2, 20.9], [0.0, 0.0, 22.59], [-15.21, 3.59, 22.59], [-15.21, 2.39, 24.28], [0.0, 1.2, 24.28], [-16.9, 4.79, 25.95], [-15.2, 3.61, 25.97], [-15.24, 2.46, 27.66], [-16.9, 1.25, 27.57], [-0.08, 0.38, 29.4], [-15.49, 3.5, 29.46], [-8.15, 4.1, 48.5], [-11.73, 0.44, 48.12], [-9.25, 0.97, 48.35], [-10.0, 3.28, 48.78], [-7.21, 2.4, 48.68], [-13.13, 2.5, 48.3], [-6.33, 0.12, 48.31], [-10.29, 4.48, 47.18], [-6.02, 1.77, 47.2], [-8.9, 3.52, 45.87], [-11.59, 3.45, 46.05], [-10.39, 1.11, 45.81], [-13.11, 1.12, 45.89], [-7.49, 1.0, 45.99], [-5.98, 3.44, 46.05], [-8.85, 1.85, 44.77], [-13.04, 4.22, 44.81], [-4.64, 2.59, 43.62], [-10.22, 2.68, 43.62], [-11.59, 0.2, 43.63], [-8.86, 0.2, 43.62], [-5.99, 0.29, 43.62], [-7.36, 2.59, 43.63], [-11.63, 1.83, 42.47], [-7.41, 4.22, 42.47], [-10.18, 1.08, 41.32], [-13.05, 0.99, 41.32], [-11.68, 3.47, 41.31], [-5.95, 3.47, 41.32], [-8.82, 3.38, 41.32], [-7.45, 1.08, 41.31], [-10.22, 4.22, 40.16], [-6.0, 1.83, 40.16], [-6.04, 0.2, 39.01], [-11.63, 0.29, 39.0], [-12.99, 2.59, 39.01], [-10.27, 2.59, 39.01], [-7.4, 2.68, 39.0], [-8.77, 0.2, 39.01], [-13.04, 4.22, 37.85], [-8.81, 1.83, 37.85], [-11.57, 3.45, 36.74], [-5.95, 3.36, 36.68], [-4.6, 1.06, 36.66], [-7.35, 1.08, 36.71], [-10.22, 0.96, 36.73], [-8.8, 3.48, 36.7], [-11.64, 1.82, 35.59], [-7.35, 4.23, 35.54], [-7.31, 2.58, 34.43], [-13.06, 2.69, 34.49], [-5.9, 0.25, 34.41], [-11.68, 0.22, 34.39], [-8.78, 0.29, 34.44], [-10.13, 2.58, 34.57], [-5.95, 1.82, 33.14], [-10.18, 4.13, 33.33], [-13.47, 0.68, 30.62], [-7.45, 0.96, 32.21], [-6.06, 3.33, 32.0], [-8.81, 3.3, 32.28], [-11.54, 3.25, 32.32], [-10.09, 0.73, 31.93], [-8.4, 0.28, 30.48], [-16.6, 4.1, 48.5], [-3.27, 0.44, 48.12], [-0.8, 0.97, 48.35], [-1.55, 3.28, 48.78], [-15.66, 2.4, 48.68], [-4.68, 2.5, 48.3], [-14.78, 0.12, 48.31], [-1.84, 4.48, 47.18], [-14.47, 1.77, 47.2], [-0.45, 3.52, 45.87], [-3.14, 3.45, 46.05], [-1.94, 1.11, 45.81], [-4.66, 1.12, 45.89], [-15.94, 1.0, 45.99], [-14.43, 3.44, 46.05], [-0.39, 1.85, 44.77], [-4.59, 4.22, 44.81], [-13.09, 2.59, 43.62], [-1.77, 2.68, 43.62], [-3.14, 0.2, 43.63], [-0.41, 0.2, 43.62], [-14.45, 0.29, 43.62], [-15.81, 2.59, 43.63], [-3.18, 1.83, 42.47], [-15.86, 4.22, 42.47], [-1.72, 1.08, 41.32], [-4.6, 0.99, 41.32], [-3.23, 3.47, 41.31], [-14.4, 3.47, 41.32], [-0.37, 3.38, 41.32], [-15.91, 1.08, 41.31], [-1.77, 4.22, 40.16], [-14.45, 1.83, 40.16], [-14.5, 0.2, 39.01], [-3.18, 0.29, 39.0], [-4.54, 2.59, 39.01], [-1.82, 2.59, 39.01], [-15.85, 2.68, 39.0], [-0.32, 0.2, 39.01], [-4.59, 4.22, 37.85], [-0.36, 1.83, 37.85], [-3.14, 3.48, 36.7], [-14.44, 3.35, 36.72], [-13.13, 1.06, 36.69], [-15.82, 1.06, 36.71], [-1.8, 1.03, 36.7], [-0.39, 3.47, 36.7], [-3.17, 1.88, 35.48], [-15.82, 4.21, 35.55], [-15.79, 2.53, 34.44], [-4.5, 2.71, 34.23], [-14.4, 0.2, 34.41], [-3.21, 0.31, 34.24], [-0.33, 0.34, 34.46], [-1.72, 2.71, 34.36], [-14.39, 1.87, 33.23], [-1.68, 4.33, 33.18], [-4.79, 1.07, 31.83], [-15.71, 1.03, 32.02], [-14.22, 3.34, 32.02], [-0.15, 3.56, 32.25], [-2.94, 3.61, 31.93], [-1.6, 1.11, 31.95], [-0.13, 2.0, 30.73]], "largest_force_eV_per_A": 0.041}, "notes_on_the_results": {"warnings": ["Alone, the slab of IrF₃ has states deep in its gap, as a face that isn't fully reconstructed does. Its bare levels, the dipole and the work may therefore be far from a real surface's, and so may the line-up where the crystals hardly bond.", "The joined cell has next to no gap in r²SCAN, so the offsets depend on how the states there are filled.", "The joined cell has rearranged, moving an atom of Ir in IrF₃ by 1.7 Å, and another search could end elsewhere.", "The crystals have begun to react or mix, and the values include that. These atoms have lost at least half of their shortest bonds to their own crystal, and are bonded to the other: 1 F of IrF₃ (from Ir to B).", "Alone, the slab of IrF₃ has rearranged, moving an atom of F by 1.8 Å. Its bare levels are that slab's, and the work is measured against it.", "The joined cell is the search's own, and wasn't started again from the lower bare film, so it may not be the lowest. A lower one would have a higher work, and could have another line-up and dipole.", "The comparison with measurements had each search's own bare slabs and joined cell, so it doesn't test a work that is found this way."]}, "run_times": ["structure search with the learned potential PET-MAD and D3 (268 atoms): 809 s on 16 vCPUs (Intel Xeon).", "r²SCAN+rVV10 potentials and edges of a bulk crystal in our DFT code, 2 runs (2 to 8 atoms): 4 to 5 s each on 16 vCPUs (AMD EPYC).", "HSE06 band edges of a bulk crystal in our DFT code, 2 runs (2 to 8 atoms): 8 to 9 s each on 16 vCPUs (AMD EPYC, Intel Xeon).", "r²SCAN+rVV10 relaxation of a slab in our DFT code, 5 runs (128 to 268 atoms): 222 to 3,137 s each on 16 vCPUs (AMD EPYC).", "r²SCAN+rVV10 single point of a slab in our DFT code, 2 runs (268 atoms): 339 to 416 s each on 60 vCPUs (AMD EPYC).", "r²SCAN+rVV10 single point of a slab in our DFT code, 3 runs (128 to 140 atoms): 94 to 209 s each on 16 vCPUs (AMD EPYC, Intel Xeon).", "r²SCAN+rVV10 relaxation of the film that starts from the table's slab in our DFT code (128 atoms): 234 s on 16 vCPUs (Intel Xeon).", "r²SCAN+rVV10 single point of the film that starts from the table's slab in our DFT code (128 atoms): 157 s on 16 vCPUs (Intel Xeon).", "HSE06 band edges of BAs, at listed points and over the zone, in our DFT code (2 atoms): 9 s on 16 vCPUs (AMD EPYC).", "HSE06 band edges of IrF₃, at listed points and over the zone, in our DFT code (8 atoms): 14 s on 16 vCPUs (Intel Xeon)."]}